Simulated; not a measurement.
{"formula": "Rb2CmBr6", "space_group": "P-3m1", "property": "band gap", "method": {"name": "HSE06, without phonons or spin–orbit coupling", "program": "dft"}, "notes": ["HSE06 exaggerates a metal's splitting of the spins, and can make a half-metal of one that really has no such gap, or no moments.", "The calculation keeps the crystal's symmetry, so it could miss a gap that needs orbitals or charges to order, or atoms to pair.", "The remaining notes are on the crystal's structure and ground state.", "Nearly all the compounds of Cm from which the hull is built are copies of like elements' compounds, so a missing competing phase is likelier than usual.", "A partly filled 5f shell has several states in r²SCAN, and a calculation can end in one that is up to 0.1 eV per atom above the lowest, with another gap and another ranking of the magnetic orders.", "The ground state's moments on curium are the spins alone, without the orbital moments that spin–orbit coupling brings. The real moments on curium, and their order, may be quite different, or they may vanish."], "caution": "Some of these results are doubtful; see the notes after them.", "values": {"band_gap_eV": 0.0, "gap_of_one_spin_eV": 5.3}, "structure": {"cell": {"a": 7.551, "c": 6.23}, "sites": [["Rb", "2d", "1/3", "2/3", 0.2487], ["Cm", "1a", 0, 0, 0], ["Br", "6i", 0.1755, 0.8245, 0.7458]], "relaxed_in": "r²SCAN+rVV10", "starting_structure": "a guess, made by putting other elements into a structure that a learned potential had relaxed, and scaling its cell"}, "ground_state": {"method": "r²SCAN+rVV10", "program": "dft", "energy_above_hull_meV_per_atom": 111, "band_gap_eV": 0.0, "band_gap_with_spin_orbit_eV": 0.0, "magnetic_order": "ferromagnetic"}, "notes_on_the_results": {"notes": ["It is a half-metal in HSE06: the minority spin has a gap of 5.30 eV, with the Fermi level about 0.2 eV above the gap's lower edge.", "In r²SCAN+rVV10 it is a half-metal too.", "The remaining notes are on the crystal's structure and ground state.", "Another structure of this formula, one built by analogy with a form of Rb₂UBr₆, in space group P4/mnc, lies 6 meV per atom below the crystal.", "r²SCAN puts the filled 5f levels of curium too high and the empty ones too low, which can close a gap, and then makes its magnetic order unreliable. Such salts are usually insulators, so the real crystal may well have a gap.", "r²SCAN+rVV10 can choose the wrong magnetic order in a metal."], "on_the_method": {"known_error": "In our tests HSE06 and r²SCAN disagreed on which magnets are half-metals, as on Co₂MnSi and Co₂FeSi, and we have no test of one spin's gap against measurement."}}, "run_times": {"this_property": ["HSE06 single point with band energies (9 atoms, 60 k-points, bands at 8 k-points, spin-polarised): 4.7 min on 16 vCPUs (Intel Xeon).", "HSE06 single point with band energies (9 atoms, 60 k-points, bands at 8 k-points, spin-polarised): 2.8 min on 32 vCPUs (Intel Xeon).", "PBEsol+U single point, 3 runs (9 atoms, 9 k-points, spin-polarised): 7 to 9 s each on 4 vCPUs (Intel Xeon), summing to 24 s.", "PBEsol+U search for the lowest filling of the orbitals (9 atoms, 9 k-points, spin-polarised, light settings): 4 s on 4 vCPUs (Intel Xeon).", "Together these used 2.8 vCPU-hours."]}}